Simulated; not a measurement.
{"formula": "FrCeCdTe3", "space_group": "Cmcm", "property": "magnetic ground state among collinear orders", "method": {"name": "r²SCAN+rVV10", "program": "dft", "known_error": "On compounds of Ce, Yb and the actinides in our tests, it told rightly whether a magnet has a net moment or is an antiferromagnet in 29 of 41, and gave moments to 30 of 43 that have no magnetic order."}, "notes": ["The moments are spins alone, and a site's is that within a sphere whose radius is about 0.4 of its atom's shortest bond.", "The values with spin–orbit coupling rest on a further run, with no atom moved and the spins started along c. All the others leave it out. A small change in Ce's spin doesn't show that the coupling matters little.", "Nearly all the compounds of Fr from which the hull is built are copies of like elements' compounds, so a missing competing phase is likelier than usual.", "r²SCAN leaves the 4f electron of trivalent Ce at the Fermi level, which can make an insulator a metal. A partly filled 4f shell has several states in r²SCAN, and a calculation can end in one that is up to 0.1 eV per atom above the lowest.", "The moment on Ce is the spin alone, without the orbital moment, which opposes the spin and is usually larger."], "caution": "Some of these results are doubtful; see the notes after them.", "structure": {"cell": {"a": 4.634, "b": 16.964, "c": 12.109}, "sites": [["Fr", "4c", 0, 0.2542, 0.25], ["Ce", "4a", 0, 0, 0], ["Cd", "4c", 0, 0.5401, 0.25], ["Te", "4c", 0, 0.9377, 0.25], ["Te", "8f", 0, 0.3741, 0.5519]], "relaxed_in": "r²SCAN+rVV10", "starting_structure": "a guess, made by putting other elements into another crystal's structure, with its cell estimated from like compounds, by learned potentials and a fit to DFT's volumes"}, "values": {"magnetic_order": "antiferromagnetic", "kind_of_order_is_decided_in_this_method": true, "net_moment_μB_per_formula_unit": 0.0, "site_moments_μB": {"Ce": [1.05, -1.05]}, "with_spin_orbit": {"sizes_of_spin_moments_μB": {"Ce": 1.04}}, "without_it_on_the_same_k_points": {"sizes_of_spin_moments_μB": {"Ce": 1.05}}, "list_of_orders": [{"order": "the ground state's order (spins opposed in all of the Ce–Ce pairs at 4.63 Å, all at 6.05 Å and half at 8.79 Å)", "energy_meV_per_magnetic_atom": -1.6}, {"order": "spins opposed in all of the Ce–Ce pairs at 4.63 Å, half at 6.05 Å and half at 8.79 Å", "energy_meV_per_magnetic_atom": -1.3}, {"order": "spins opposed in all of the Ce–Ce pairs at 4.63 Å, none at 6.05 Å and half at 8.79 Å", "energy_meV_per_magnetic_atom": -0.9}, {"order": "spins opposed in none of the Ce–Ce pairs at 4.63 Å, all at 6.05 Å and all at 8.79 Å", "energy_meV_per_magnetic_atom": -0.7}, {"order": "parallel spins", "energy_meV_per_magnetic_atom": 0}]}, "ground_state": {"method": "r²SCAN+rVV10", "program": "dft", "energy_above_hull_meV_per_atom": 0}, "notes_on_the_results": {"notes": ["By their coarse meshes of k-points, the list's energies can be several meV off.", "Spins are opposed in all of the Ce–Ce pairs at 4.63 Å and in all at 6.05 Å. The spins form alternating (112) layers, 3.6 Å apart. The pairs that Te bridges at over 140° are Ce–Te–Ce at 6.05 Å (141°), all opposed.", "This is the lowest state found from ten collinear starts. The list's distances and energies, per Ce, are from rougher runs with fewer k-points, on the structure relaxed from parallel spins. With the full k-points, and relaxed only where that promised a gain, this state lies 1.5 meV per Ce below parallel spins. Relaxing this order promised next to no gain, so its structure is the one to which the parallel start relaxed. The list leaves out further states, from −0.7 up.", "Beside the open 4f shell of trivalent Ce, the gap in r²SCAN+rVV10 usually opens at the 4f levels, and one of this size was typically a third of HSE06's in our tests."]}}